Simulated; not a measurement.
{"series": "Competing phases: perovskite BaTiO₃ with 1 La for Ba in 8 formula units, made neutral, with its cations in a quasi-random order, stress-free", "what_changes": "what makes it neutral", "about": "These values are gathered from the members' own records, and the series may have further members that aren't given here. A pair of members is compared in the methods that have both. The methods disagree on it if two put it in opposite orders, each by more than any stated margin, and it's otherwise too close to tell if one is within that margin. Signs are counted likewise. A percentage is null where the mean size is within the margin. Agreement between methods doesn't show that they're right.", "quantities": [{"quantity": "its energy over the compounds into which it could split, in meV per formula unit", "methods_and_checks": ["DFT in VASP at 0 K, in small ordered cells, from structures that the learned potential PET-MAD proposed. Each functional has its own relaxations, but for HSE06, which is on the r²SCAN+rVV10 structures. For such cells it has no check against measurements. A doped cell is one arrangement in one shape of cell, either of which can decide the sign of a change."], "members": [{"member": "1 Al for Ti", "r²SCAN+rVV10": 88.1, "PBEsol": 75.0, "LDA": 68.2, "HSE06": 92.5}, {"member": "1 Ga for Ti", "r²SCAN+rVV10": 21.8, "PBEsol": 20.6, "LDA": 12.5, "HSE06": 27.4}, {"member": "1 Sc for Ti", "r²SCAN+rVV10": -14.9, "PBEsol": -0.6, "LDA": -3.2, "HSE06": -12.9}], "agreement": {"margin": 1.5, "all methods": {"on_each_member's_sign": {"agree": 2, "disagree": 0, "too_close_to_tell": 1}, "on_each_pair's_order": {"agree": 3, "disagree": 0}}, "PBEsol against r²SCAN+rVV10": {"on_each_member's_sign": {"agree": 2, "disagree": 0, "too_close_to_tell": 1}, "on_each_pair's_order": {"agree": 3, "disagree": 0}, "mean_difference": 0.0, "mean_absolute_difference_as_percent_of_the_mean_size": 22.9, "mean_absolute_difference_in_changes_between_members_as_percent_of_their_mean_size": 26.6}, "LDA against r²SCAN+rVV10": {"on_each_member's_sign": {"agree": 3, "disagree": 0}, "on_each_pair's_order": {"agree": 3, "disagree": 0}, "mean_difference": -5.83, "mean_absolute_difference_as_percent_of_the_mean_size": 32.8, "mean_absolute_difference_in_changes_between_members_as_percent_of_their_mean_size": 30.7}, "HSE06 against r²SCAN+rVV10": {"on_each_member's_sign": {"agree": 3, "disagree": 0}, "on_each_pair's_order": {"agree": 3, "disagree": 0}, "mean_difference": 4.0, "mean_absolute_difference_as_percent_of_the_mean_size": 9.6, "mean_absolute_difference_in_changes_between_members_as_percent_of_their_mean_size": 3.5}}}]}